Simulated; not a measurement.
{"reaction": "MoH2(EtCp)2 + Zn(C2H5)2 → MoH(C2H5)(EtCp)2 + ZnH(C2H5)", "what": "Exchange of ligands in the gas: H on Mo changes places with C2H5 on the Zn of Zn(C2H5)2.", "abbreviations": {"EtCp": "ethylcyclopentadienyl, C7H9"}, "about": "One reaction of two uncharged molecules in the gas. The first is a precursor for atomic layer or chemical vapour deposition, a fragment of one or the product of its earlier exchanges, and the other a co-reactant, etchant, by-product or radical that it may meet. Such reactions run where doses overlap, and are only analogues of those on a surface. The reaction was listed by rule, so the same pair may react faster in another way, and its molecules may never have been made. Each is taken as a monomer, though some, such as BH3 and many of Al's, dimerise. Formulas show which atoms are joined, and no multiple bonds.", "method": {"program": "PySCF 2.15.1, in Gaussian basis sets with density fitting. Elements beyond Kr have scalar-relativistic core potentials, and lighter ones no relativity.", "search": "The learned potential OrbMol-v2 searched each molecule's shapes, conformers and spins. It sought the path from random guesses with the bonds half made, and by drawing the free molecules together, and followed each saddle down on both sides. Isomers of one complex are taken to interconvert freely.", "structures": "The lowest few forms of each molecule and the lowest path's saddles were relaxed in ωB97X-D3(BJ), in def2-TZVP with def2-SVP on C and H. So were that path's intermediates, and the reactants' complex and the deepest one where the potential binds them by over 34 kJ/mol, in one whole spin. That functional also gave the harmonic vibrations (by finite differences), the dipoles, the Mayer bond orders and the Hirshfeld charges, whose free atoms are spherical, spin-restricted Hartree–Fock ones.", "energies": "Single points on those structures in def2-TZVPD, with no counterpoise correction. ωB97M-V is the main method, and each molecule has the spin that is lowest in it. Open shells are unrestricted, and so is a singlet saddle, pair's complex or molecule with a partly filled d shell, where ωB97X-D3(BJ) finds that lower. Those states were tested for stability only in that functional, from which the others start. The d⁰ molecules of Cr, Ru and Os were tested too, unless a doubt says otherwise, but are taken as open shells only where all four functionals prefer that by 8 kJ/mol or more, since exact exchange favours it. Other singlet molecules are restricted and untested. r²SCAN has no exact exchange, and usually puts barriers too low. Spin–orbit coupling is left out, but for the levels of free O, OH and halogen atoms, which are from separate first-order PBE0 runs in our DFT code.", "thermal_terms": "Ideal gases at 1 bar, of rigid rotors with unscaled harmonic vibrations, each in one conformer. The entropy of modes under about 100 cm⁻¹ is damped by Grimme's formula. All the methods share these terms.", "rates": "Transition-state theory from the free reactants over each saddle, with Eckart's tunnelling. That is in series with their meeting, as hard spheres 5 Å across, and with the products' parting, by detailed balance with such a meeting (or for a single product, with its falling apart at kT/h). They're forward rates, in the limit of high pressure, with any complex in a steady state. An error of 10 kJ/mol changes one eightfold at 300 °C. The shared entropies' error can be tenfold too, and isn't in the spread."}, "known_errors": ["Against measurements on small molecules, ωB97M-V missed three of our five marks. Its reaction enthalpies are off by 7 kJ/mol on average (8%) in 27 cases with no transition metal, which passed, and by 20 (24%) in 14 with one, which missed. Its 16 rates of abstraction are off threefold on average, which passed. Its 12 other rates are off twentyfold, and their changes between like cases by 106%, which missed. The worst are its only two of transition metals: Ti(NMe2)4 with NH3 is ten million times too slow, for no known reason, and Fe(CO)4 with H2, which changes spin, 20,000 times too fast. Its 20 activation energies are off by 7 kJ/mol (42%), which missed. In that order CCSD(T), which lacks that Ti case, is off by 6%, 16%, elevenfold, eightfold and 21%. Four more cases have no calculated rate. Nearly all the rates are of silanes and germanes, and none is of Mo, W, Ru, Rh or Ir, nor of an exchange between centres, a silylation, an addition to an oxo or a transfer of O.", "In 47 random cases with a rate, most of them small, a separate search from other random starts gave one over ten times higher in 1 (2%), by 300,000 times, and over ten times lower in 2.", "DFT refines only the potential's lowest saddle for a stage, unless that fails. "], "molecules": {"MoH2(EtCp)2": {"spin": "singlet", "reacting_bonds": ["Mo–H 1.67 Å, order 0.84"], "charges_e": ["Mo +0.35"], "dipole_D": 0.99, "symmetry_number": 1}, "Zn(C2H5)2": {"spin": "singlet", "reacting_bonds": ["Zn–C 1.96 Å, order 0.97"], "charges_e": ["Zn +0.48"], "dipole_D": 0.13, "symmetry_number": 2}, "MoH(C2H5)(EtCp)2": {"spin": "singlet", "reacting_bonds": ["Mo–C 2.24 Å, order 0.95"], "charges_e": ["Mo +0.41"], "dipole_D": 1.43, "symmetry_number": 1}, "ZnH(C2H5)": {"spin": "singlet", "reacting_bonds": ["Zn–H 1.54 Å, order 0.94"], "charges_e": ["Zn +0.41"], "dipole_D": 0.54, "symmetry_number": 1}}, "reaction_enthalpy_at_298_K_kJ_mol": {"ωB97M-V": 44.9, "PW6B95-D3(BJ)": 43.4, "PBE0-D3(BJ)": 51.1, "r²SCAN-D4": 49.0, "range": "7.7 kJ/mol, 16% of their mean size", "signs": "agree"}, "of_which_zero_point_kJ_mol": 1.1, "reaction_entropy_at_298_K_J_mol_K": -35.2, "ωB97M-V_reaction_free_energy_at_1_bar_kJ_mol": {"100 °C": 57.4, "200 °C": 60.0, "300 °C": 62.3, "400 °C": 64.6}, "paths": [{"whole_spin": "singlet", "tries": 248, "path": "The lowest found. A lower one may exist.", "stages": [{"saddle_between": "the reactants' complex and the products' complex, by descents in DFT", "imaginary_mode_cm-1": "402i", "enthalpy_over_the_free_reactants_at_298_K_kJ_mol": {"ωB97M-V": 186.8, "PW6B95-D3(BJ)": 173.8, "PBE0-D3(BJ)": 180.0, "r²SCAN-D4": 164.0, "range": "22.8 kJ/mol, 13% of their mean size", "signs": "agree"}, "of_which_zero_point_kJ_mol": -2.2, "entropy_at_298_K_J_mol_K": -200.0, "parting": ["Mo–H 2.71 Å, order 0.15", "Zn–C 2.06 Å, order 0.72"], "forming": ["Mo–C 3.16 Å, order 0.21", "Zn–H 1.60 Å, order 0.79"], "other_bonds_between_the_two": ["Mo–Zn 2.90 Å, order 0.23"], "charge_on_the_first_reactants_atoms_e": 0.31, "structure_Å": "Mo 0.00 0.00 0.00; C -3.60 -1.45 -0.98; H -4.70 -1.51 -1.01; H -3.28 -1.53 0.07; H -3.21 -2.33 -1.52; C -3.13 -0.15 -1.61; H -3.55 0.71 -1.07; H -3.50 -0.08 -2.65; C -1.63 0.03 -1.68; C -0.65 -1.00 -1.89; H -0.87 -2.07 -1.97; C 0.62 -0.37 -2.10; H 1.54 -0.88 -2.35; C 0.45 1.04 -1.96; H 1.21 1.81 -2.04; C -0.93 1.26 -1.70; H -1.39 2.23 -1.48; C -0.46 -3.01 3.73; H -1.27 -3.51 4.28; H 0.12 -2.41 4.45; H 0.21 -3.78 3.33; C -1.03 -2.13 2.61; H -1.62 -2.73 1.91; H -1.70 -1.37 3.03; C 0.08 -1.44 1.85; C 0.71 -0.21 2.17; H 0.38 0.47 2.96; C 1.84 -0.01 1.31; H 2.53 0.83 1.35; C 1.87 -1.12 0.42; H 2.63 -1.30 -0.34; C 0.77 -1.99 0.74; H 0.54 -2.94 0.26; H -1.46 -0.50 0.54; H 0.92 2.53 0.27; Zn -0.14 2.50 1.47; C -2.10 1.87 1.44; H -2.57 1.23 0.70; H -2.40 2.91 1.17; C -2.62 1.54 2.84; H -2.29 0.55 3.17; H -2.26 2.26 3.59; H -3.73 1.53 2.89; C 0.21 3.54 3.17; H -0.71 4.09 3.44; H 0.97 4.31 2.98; C 0.65 2.70 4.38; H -0.09 1.94 4.65; H 0.82 3.30 5.29; H 1.60 2.17 4.18"}], "lowest_complexes_found": [{"what": "the reactants' complex", "enthalpy_over_the_free_reactants_at_298_K_kJ_mol": {"ωB97M-V": -52.0, "PW6B95-D3(BJ)": -55.7, "PBE0-D3(BJ)": -51.5, "r²SCAN-D4": -48.4, "range": "7.3 kJ/mol, 14% of their mean size", "signs": "agree"}, "entropy_at_298_K_J_mol_K": -211.4, "parting": ["Mo–H 1.68 Å, order 0.74", "Zn–C 2.01 Å, order 0.92"], "forming": ["Mo–C 4.19 Å, order 0.00", "Zn–H 2.07 Å, order 0.12"], "other_bonds_between_the_two": ["Mo–Zn 3.01 Å, order 0.23", "H–Zn 2.07 Å, order 0.12"], "charge_on_the_first_reactants_atoms_e": 0.25}]}], "rates": {"°C": [100, 200, 300, 400], "log10_rate_constant_cm3_per_molecule_and_s": {"ωB97M-V": [-43.0, -37.4, -33.7, -31.1], "PW6B95-D3(BJ)": [-41.2, -36.0, -32.5, -30.1], "PBE0-D3(BJ)": [-42.1, -36.7, -33.1, -30.6], "r²SCAN-D4": [-39.9, -34.9, -31.6, -29.3], "range": [3.1, 2.5, 2.1, 1.8]}, "ωB97M-V_log10_chance_per_collision": [-33.4, -27.8, -24.2, -21.6], "ωB97M-V_limited_at_300_°C_by": "a saddle", "ωB97M-V_tunnelling_factor_at_the_highest_saddle": [1.1, 1.1, 1.0, 1.0]}, "run_times": ["search over shapes, conformers and spins, with the learned potential OrbMol-v2, 2 runs (35 to 41 atoms): 283 to 908 s each on 16 vCPUs (AMD EPYC, Intel Xeon).", "ωB97X-D3(BJ) relaxations and vibrations, and single points in four functionals, in PySCF, 2 runs (35 to 41 atoms): 4,807 to 9,940 s each on 16 vCPUs (AMD EPYC).", "search over shapes, conformers and spins, with the learned potential OrbMol-v2, 2 runs (9 to 15 atoms): 17 to 30 s each on 4 vCPUs (AMD EPYC).", "ωB97X-D3(BJ) relaxations and vibrations, and single points in four functionals, in PySCF (15 atoms): 303 s on 8 vCPUs (AMD EPYC).", "ωB97X-D3(BJ) relaxations and vibrations, and single points in four functionals, in PySCF (9 atoms): 127 s on 4 vCPUs (AMD EPYC).", "search for a reaction's path, with the learned potential OrbMol-v2 (50 atoms): 4,274 s on 16 vCPUs (Intel Xeon).", "ωB97X-D3(BJ) saddle search and vibrations, and single points in four functionals, in PySCF (50 atoms): 41,014 s on 32 vCPUs (AMD EPYC).", "ωB97X-D3(BJ) relaxation of a complex, its vibrations, and single points in four functionals, in PySCF (50 atoms): 22,305 s on 32 vCPUs (Intel Xeon).", "search for a reaction's path, with the learned potential OrbMol-v2 (50 atoms): 5,899 s on 32 vCPUs (AMD EPYC)."]}